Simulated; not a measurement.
{"property": "nucleation of a metal on a surface: a small cluster, flat against heaped", "metal": "Ni", "atoms": 4, "substrate": "α-cristobalite SiO₂(101) with 4.9 F per nm²", "series": ["Ni clusters on α-cristobalite SiO₂(101) with 4.9 F per nm², by the number of atoms", "Clusters of 4 atoms on α-cristobalite SiO₂(101) with 4.9 F per nm², by the metal", "Clusters of 4 Ni atoms, by the substrate"], "slab": "The slab was cut from the bulk crystal, with two sheets of tetrahedra. Its lowest layers are held at the bulk's places, and their cut bonds are capped with H. Its top was annealed with the learned potential PET-MAD-S 1.6, and r²SCAN+rVV10 then chose among several forms. Its cell has 104 atoms.", "method": "Plane-wave PAW DFT, with a dipole correction, a 2×2 k-mesh and 0.03 eV of Gaussian smearing, from which the energies are extrapolated to none. r²SCAN+rVV10 (cutoff 570 eV) chose the structures. PBEsol (510 eV) and rev-vdW-DF2 (510 eV) relaxed those again wherever they give a value, with no wider search. All are on r²SCAN+rVV10's lattice. HSE06+D3(BJ) (510 eV) gives single points on r²SCAN+rVV10's structures. In the DFT code each final energy had a search for lower electronic states with collinear spins, which doesn't try every magnetic order. There is no spin–orbit, zero-point or thermal term, and no vibrations were calculated. The free atom is in each method's lowest state, which needn't be the real atom's.", "search": "The learned potentials PET-MAD-S v1.6.0 and PET-OMat-S v1.0.0 (with D3) and a third one relaxed 542 random, grown and altered starts, some of them as deep as the lone adatom, and any that split or came within 4.3 Å of its periodic image was dropped. r²SCAN+rVV10 at 450 eV on a 1×1 k-mesh shifted off Γ began to relax 27 of their low structures, and went on with 7, of which 4 had the full settings. A potential also chose some of the relaxations' steps, but every structure here ends on DFT's own forces (at most 0.06 eV/Å, or 0.08 in the other relaxed methods).", "definitions": "A cluster is heaped if an atom sits on top of others, or stands over 1.2 Å above one and clearly further from the slab, so an upright one counts. Any other is called flat, and can be tilted, puckered or even three-dimensional. Either may be a saddle. One under which a bond of the slab has parted counts apart, as reacted. Reactions, alloying and defects weren't searched for. But for their difference, the energies are of the lower of flat and heaped, and a positive binding is a gain.", "known_errors": "This method missed our own marks against measurements. In r²SCAN+rVV10, dimers' binding on metals had a median error of 47% (0.09 eV; always guessing the measured median gives 34%), too strong in 6 of 14, with the right sign in 10 of 11 changes over 0.1 eV. Lone atoms' binding, nearly all on metals, had a median error of 26% (0.53 eV; always guessing the measured median gives 15%), too strong in 21 of 26, with the right sign in 48 of 62 changes over 0.1 eV. Whether the flat cluster of six is the lower gave the observed wetting in 50 of 59 pairs, and wrongly said 'wets' in 9 and 'does not wet' in 0, while guessing that metals alone are wetted gets 50. No nitride, silica or passivated face was among these. A search of twice the effort from another seed, on 25 random pairs of this sort, ended over 0.1 eV lower for 8 of 129 structures and as much higher for 1 (by at most 1.2 eV, or 11% of that one's binding against free atoms). It found 6 forms that the first hadn't, and missed 3. With a denser mesh (and a metal one layer thicker) or a wider sheet, the binding per atom of 12 clusters of four against free atoms moved by at most 0.09 eV (2%). Heaped less flat moved by at most 0.11 eV (10% of its mean size), but for one case whose new search missed the lowest heap, by 2.0 eV.", "doubts": ["Some of these results are doubtful; see the notes after them."], "energies_eV": {"heaped less flat, for the whole cluster (positive if flat is lower)": {"r²SCAN+rVV10": -0.73, "PBEsol": -0.87, "rev-vdW-DF2": -0.85, "HSE06+D3(BJ)": -0.5}, "binding per atom, against lone adatoms": {"r²SCAN+rVV10": 1.45, "PBEsol": 1.21, "rev-vdW-DF2": 1.35, "HSE06+D3(BJ)": 1.46}, "binding of the last atom, against a lone adatom": {"r²SCAN+rVV10": 2.18, "PBEsol": 2.14, "rev-vdW-DF2": 2.29}, "energy per atom over the bulk metal": {"r²SCAN+rVV10": 2.56, "PBEsol": 2.58, "rev-vdW-DF2": 2.42}, "binding per atom, against free atoms": {"r²SCAN+rVV10": 2.29, "PBEsol": 2.88, "rev-vdW-DF2": 2.46, "HSE06+D3(BJ)": 1.65}, "binding against two clusters, of 2 and 2 atoms": {"r²SCAN+rVV10": 2.88, "PBEsol": 3.82, "rev-vdW-DF2": 3.55, "HSE06+D3(BJ)": 1.75}}, "agreement_on_the_sign": {"heaped less flat, for the whole cluster (positive if flat is lower)": "all 4 methods agree", "binding per atom, against lone adatoms": "all 4 methods agree"}, "reacted_over_the_lowest_intact_in_r²SCAN+rVV10_eV": 0.07, "structures_in_r²SCAN+rVV10": {"surface_cell_ang": [[12.86, 0.0], [-2.05, 12.69]], "flat": {"shape": "planar", "raised_atoms": 0, "distances_between_neighbours_ang": [2.19, 2.28, 2.31, 2.31, 2.32], "each_atom's_nearest_in_the_slab_ang": ["F 1.96, Si 2.24", "O 2.11, Si 2.42", "O 2.08", "F 2.17"], "heights_over_the_clean_slab's_highest_atom_but_H_ang": [0.39, -0.13, 0.19, 0.63], "largest_move_of_a_slab_atom_but_H_ang": 1.32, "bader_charge_e": 0.54, "atoms'_Hirshfeld_moments_muB": [-0.8, 0.8, 1.0, 1.0], "moment_of_the_cell_muB": 2.0, "highest_filled_and_lowest_empty_level_on_the_mesh_from_the_vacuum_eV": [-4.61, -3.68], "binding_within_the_cluster_lifted_off_and_frozen_eV": 7.19, "binding_of_that_frozen_cluster_to_the_slab_eV": 1.24, "distance_to_its_periodic_image_ang": 9.2, "atoms_from_its_middle_ang": ["Ni 1.10 0.46 0.12", "Ni 0.76 -1.77 -0.40", "Ni -1.04 -0.41 -0.08", "Ni -0.82 1.72 0.36"], "nearest_slab_atoms_ang": ["F 2.84 0.37 -0.78", "O -2.33 -0.56 -1.70", "O 1.22 -3.43 -1.62", "F -1.97 3.26 -0.65", "Si 1.57 -0.13 -1.99", "Si -1.32 0.16 -2.83", "O 2.56 -1.35 -2.58", "O 0.13 -0.49 -2.88", "O -1.28 1.77 -2.61", "Si 2.31 -2.90 -2.77", "Si 0.01 -4.54 -1.72", "Si -2.18 3.03 -2.23", "F -3.85 -2.02 -0.32", "O 1.98 1.14 -2.98", "Si -3.69 -1.46 -1.77", "O -1.36 -3.80 -2.11"]}, "heaped": {"shape": "three-dimensional", "raised_atoms": 1, "distances_between_neighbours_ang": [2.22, 2.24, 2.25, 2.26, 2.28, 2.33], "each_atom's_nearest_in_the_slab_ang": ["Si 3.88", "O 1.91", "O 2.12", "F 1.96"], "heights_over_the_clean_slab's_highest_atom_but_H_ang": [2.21, 0.37, 0.22, 0.76], "largest_move_of_a_slab_atom_but_H_ang": 1.64, "bader_charge_e": 0.66, "atoms'_Hirshfeld_moments_muB": [0.5, -0.1, 0.9, 0.8], "moment_of_the_cell_muB": 2.0, "highest_filled_and_lowest_empty_level_on_the_mesh_from_the_vacuum_eV": [-4.14, -3.34], "binding_within_the_cluster_lifted_off_and_frozen_eV": 7.54, "binding_of_that_frozen_cluster_to_the_slab_eV": 1.62, "distance_to_its_periodic_image_ang": 10.6, "atoms_from_its_middle_ang": ["Ni 0.32 -0.02 1.32", "Ni 0.27 1.28 -0.52", "Ni 0.78 -0.92 -0.67", "Ni -1.36 -0.34 -0.13"], "nearest_slab_atoms_ang": ["O 0.10 2.05 -2.26", "F -2.49 -0.44 -1.73", "O 1.31 -1.48 -2.64", "Si -1.23 0.81 -2.15", "F 2.48 -2.89 -0.91", "Si 2.69 -2.30 -2.36", "Si 0.11 -1.39 -3.79", "Si 1.16 2.65 -3.30", "O -0.73 -0.09 -3.46", "F -1.17 -3.50 -1.28"]}, "reacted": {"shape": "planar", "distances_between_neighbours_ang": [2.21, 2.23, 2.27, 2.35, 2.37], "each_atom's_nearest_in_the_slab_ang": ["F 2.11, Si 2.26", "F 1.89", "F 2.11", "F 1.88, O 1.94"], "heights_over_the_clean_slab's_highest_atom_but_H_ang": [0.14, 0.94, 0.29, -0.13], "slab_bonds_parted": {"F–Si": 1}, "largest_move_of_a_slab_atom_but_H_ang": 2.74, "bader_charge_e": 0.74, "atoms'_Hirshfeld_moments_muB": [0.4, 0.2, 0.9, 0.6], "moment_of_the_cell_muB": 2.0, "highest_filled_and_lowest_empty_level_on_the_mesh_from_the_vacuum_eV": [-4.46, -3.67], "distance_to_its_periodic_image_ang": 9.1, "atoms_from_its_middle_ang": ["Ni -1.87 0.38 -0.17", "Ni 0.14 0.94 0.63", "Ni -0.20 -1.15 -0.02", "Ni 1.92 -0.17 -0.44"], "nearest_slab_atoms_ang": ["F 1.97 0.86 1.13", "O 2.26 -1.06 -2.14", "F -3.87 0.02 -0.72", "F -0.30 -3.15 -0.69", "Si -0.25 1.24 -1.50", "O -1.46 2.23 -2.16", "Si 3.59 -1.94 -1.77", "O 1.01 2.35 -1.67", "F 3.42 -2.70 -0.41", "Si 0.98 -1.01 -3.20", "O 0.03 0.22 -2.84", "Si -4.00 -0.45 -2.26", "O 4.86 -0.97 -1.70", "Si -0.34 -3.64 -2.22", "O -3.15 -1.81 -2.38", "O 0.22 -2.45 -3.12"]}}, "states_in_HSE06+D3(BJ)": {"flat": {"moment_of_the_cell_muB": 2.0, "highest_filled_and_lowest_empty_level_on_the_mesh_from_the_vacuum_eV": [-5.05, -3.01]}, "heaped": {"moment_of_the_cell_muB": 2.0, "highest_filled_and_lowest_empty_level_on_the_mesh_from_the_vacuum_eV": [-4.62, -2.65]}, "clean slab": {"band_edges_from_the_vacuum_on_a_2x2_mesh_through_Gamma_eV": [-10.29, -2.06]}, "D3's_part_of_heaped_less_flat_which_can_jump_with_coordination_eV": 0.22}, "lone_adatom": {"binding_against_the_free_atom_eV": {"r²SCAN+rVV10": 0.84, "PBEsol": 1.67, "rev-vdW-DF2": 1.11, "HSE06+D3(BJ)": 0.19}, "in_r²SCAN+rVV10": {"each_atom's_nearest_in_the_slab_ang": ["O 1.83, O 1.92"], "heights_over_the_clean_slab's_highest_atom_but_H_ang": [-2.13], "largest_move_of_a_slab_atom_but_H_ang": 0.39, "bader_charge_e": 0.14, "atoms'_Hirshfeld_moments_muB": [0.0], "moment_of_the_cell_muB": 0.0, "highest_filled_and_lowest_empty_level_on_the_mesh_from_the_vacuum_eV": [-5.18, -2.57]}}, "free_atom's_unpaired_electrons": {"r²SCAN+rVV10": 2.0, "PBEsol": 2.0, "rev-vdW-DF2": 2.0, "HSE06+D3(BJ)": 2.0}, "bulk_metal_cohesive_energy_eV": {"r²SCAN+rVV10": 4.85, "PBEsol": 5.46, "rev-vdW-DF2": 4.88}, "clean_slab_in_r²SCAN+rVV10": {"band_edges_from_the_vacuum_on_a_2x2_mesh_through_Gamma_eV": [-9.39, -2.32]}, "other_runs": "Those of the lone adatom, the clean slab and the other references are in this pair's record of two atoms, and each smaller cluster's in its own.", "notes_on_the_results": {"doubts": ["The lone adatom lies 2.1 Å below the slab's highest atom but H, and so in the surface or a hollow of it.", "An atom of the heaped cluster of 3 lies 0.8 Å below the slab's highest atom but H, and so in the surface or a hollow of it.", "In r²SCAN+rVV10 the lone adatom has sunk into the surface, while 4 of the 4 atoms of the cluster that the energies use lie over 1.5 Å higher. So its bindings against lone adatoms include the cost of bringing those up, and don't say how atoms bind when they meet on top of the surface.", "With 2 and 3 Ni a reacted structure lies lower in r²SCAN+rVV10, so the intact ones that the energies use are only metastable.", "The program questioned the state or energy of the lone adatom in HSE06+D3(BJ) (dispersion_reference_change), the flat cluster in HSE06+D3(BJ) (dispersion_reference_change), the heaped cluster in HSE06+D3(BJ) (dispersion_reference_change) and the free atom in rev-vdW-DF2 (unconfirmed_state)."]}, "run_times": ["relaxations with a learned potential, and not DFT, 5 runs (108 atoms): 1 to 26 s each on one shared H100.", "search for a cluster's structures on the learned potential PET-MAD-S v1.6.0 (108 atoms): 730 s on 8 vCPUs (AMD EPYC).", "search for a cluster's structures on the learned potential PET-OMat-S v1.0.0 (108 atoms): 483 s on 8 vCPUs (AMD EPYC).", "r²SCAN+rVV10 points of a first look at a cluster, in the DFT code, 10 runs (108 atoms): 110 to 335 s each on 8 vCPUs (AMD EPYC, AMD EPYC 9755, Intel Xeon).", "r²SCAN+rVV10 points of a first look at a cluster (first steps chosen on PET-MAD-S v1.6.0, corrected to them), in the DFT code, 9 runs (108 atoms): 112 to 314 s each on 8 vCPUs (AMD EPYC).", "r²SCAN+rVV10 points of a first look at a cluster (first steps chosen on PET-OMat-S v1.0.0, corrected to them), in the DFT code, 8 runs (108 atoms): 163 to 683 s each on 8 vCPUs (AMD EPYC, Intel Xeon).", "r²SCAN+rVV10 points that relax a cluster, in the DFT code, 6 runs (108 atoms): 158 to 634 s each on 8 vCPUs (AMD EPYC, Intel Xeon).", "r²SCAN+rVV10 points that relax a cluster (first steps chosen on PET-MAD-S v1.6.0, corrected to them), in the DFT code (108 atoms): 154 s on 8 vCPUs (Intel Xeon).", "r²SCAN+rVV10 points that relax a cluster, with the search for lower states, in the DFT code, 3 runs (108 atoms): 451 to 1,289 s each on 16 vCPUs (AMD EPYC).", "r²SCAN+rVV10 points that relax a cluster, with the search for lower states (first steps chosen on PET-MAD-S v1.6.0, corrected to them), in the DFT code (108 atoms): 595 s on 16 vCPUs (Intel Xeon 6975P-C).", "search for a cluster's structures at the lone adatom's depth, on the learned potential PET-MAD-S v1.6.0 (108 atoms): 260 s on 16 vCPUs (AMD EPYC).", "search for a cluster's structures at the lone adatom's depth, on the learned potential PET-OMat-S v1.0.0 (108 atoms): 131 s on 16 vCPUs (Intel Xeon).", "PBEsol points that relax a cluster, with the search for lower states, in the DFT code, 2 runs (108 atoms): 301 to 308 s each on 16 vCPUs (AMD EPYC).", "rev-vdW-DF2 points that relax a cluster, with the search for lower states, in the DFT code, 2 runs (108 atoms): 283 to 1,028 s each on 16 vCPUs (AMD EPYC, Intel Xeon).", "HSE06+D3(BJ) single point of a cluster on its slab, with the search for lower states, in the DFT code, 2 runs (108 atoms): 11,218 to 12,810 s each on 32 vCPUs (AMD EPYC 9755, Intel Xeon).", "r²SCAN+rVV10 single points of a cluster lifted off its slab, with the search for lower states, in the DFT code, 2 runs (4 atoms): 488 to 1,145 s each on 8 vCPUs (AMD EPYC 9755)."]}